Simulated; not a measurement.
{"material": "F-43m TiPtSn(110) on Fd-3m ZnGa₂O₄(110)", "family": "junctions of semiconductors and insulators", "design": {"substrate": "ZnGa2O4", "film": "TiPtSn", "fit": 1}, "method": "One abrupt interface between two stoichiometric slabs in vacuum, at 0 K, with the film strained to the substrate. Indices are on the axes of each space group's standard setting. Each crystal was relaxed beforehand in r²SCAN+rVV10 in VASP. The learned potential PET-MAD ranked its faces and endings, and with D3 chose the arrangement, and but for magnetic metals and some other magnets set the film's thinning and inner displacements and each slab's far face, which DFT holds as they are. r²SCAN+rVV10 in our DFT code (PAW, 480 eV, dipole correction) relaxed up to 6 Å on each side of the interface, and the same atoms of each slab alone, for up to three pairs of endings. The values are those of the pair with the highest work of separation less the cost of its two cuts, which is the potential's less what the bare slabs gain in DFT. Band edges are those of the unstrained bulk crystals in HSE06, plus any spin–orbit shift from r²SCAN in VASP, lined up by the atoms' potentials in each slab's middle, and followed to the interface along any field there.", "check_against_measurements": {"summary": "The valence offsets were compared with published measurements on 103 pairs, whatever face was measured, and the conduction offsets on 40, many of them derived from measured gaps. They were 0.91 and 0.93 eV off (root mean square). Half of the valence offsets were within 0.38 eV, but 19 missed by over 1 eV, and the worst by 3.9 eV. Sorted afterwards, those with a face that is said to be made neutral by a partly filled plane, or with a warning of a field, did no better than predicting no change, and those with a gap of over 6 eV were about 1.2 eV off. The work and the dipole are unchecked. About a fifth of the library was added after this comparison: most of its magnets, ordered alloys and semimetals, every crystal of over 24 atoms, and those with Pr, Nd or a noble gas.", "properties": {"valence offset": {"bar": "missed, with a mean error in a change of 0.92 eV, against a bar of 0.35 and 1.76 for predicting no change", "least_change_taken_as_resolved": "0.95 eV"}, "conduction offset": {"bar": "missed, with a mean error in a change of 0.70 eV, against a bar of 0.35 and 1.42 for predicting no change", "least_change_taken_as_resolved": "0.95 eV"}}}, "known_limit": "Our DFT code often warns that a k-mesh, which is shifted off Γ, lacks the crystal's symmetry. For 107 bulk crystals with that warning, the HSE06 gaps were within 0.1 eV of VASP's. Its effect on the slabs is untested.", "warnings": ["Nothing tests how far the two crystals would react in time, or whether this interface could be grown. Other faces, endings or oxygen contents can give very different values."], "caution": "Some of these results are doubtful; see the notes after them.", "substrate": {"formula": "ZnGa2O4", "space_group": "Fd-3m", "lattice_lengths_A": [8.322, 8.322, 8.322], "face": "(110)", "cells_in_the_ending": 1, "outer_planes_before_relaxing": "GaO₂, Zn₂Ga₂O₄ at 1.6 Å, Ga₂O₄ at 3.1 Å (the cut goes through a plane of Ga₂O₄, and leaves it partly filled, with GaO₂)", "on_the_relaxed_bare_face": "each element's outermost atom lies at a depth of 0.0 Å for O, 0.4 Å for Ga and 1.4 Å for Zn", "hse06_gap_eV": 4.42, "r2scan_rvv10_gap_without_spin_orbit_coupling_eV": 3.2, "spin_orbit_coupling_included": true, "bare_ionisation_energy_eV": 8.62, "bare_electron_affinity_eV": 4.2}, "film": {"formula": "TiPtSn", "space_group": "F-43m", "lattice_lengths_A": [6.178, 6.178, 6.178], "face": "(110)", "cells_in_the_ending": 1, "outer_planes_before_relaxing": "TiPtSn, TiPtSn at 2.2 Å", "on_the_relaxed_bare_face": "each element's outermost atom lies at a depth of 0.0 Å for Sn, 0.5 Å for Pt and 0.5 Å for Ti", "note": "The lattice lengths are the unstrained crystal's, and the bare levels the strained film's.", "hse06_gap_eV": 1.21, "r2scan_rvv10_gap_without_spin_orbit_coupling_eV": 0.99, "spin_orbit_coupling_included": true, "bare_ionisation_energy_eV": 4.9, "bare_electron_affinity_eV": 3.69}, "fit": "2 cells of TiPtSn(110) on 1 of ZnGa₂O₄(110), with [001] along [1-10], in 49.0 Å² and 164 atoms; the film is strained by −4.8% and −4.8% in the plane and +4.3% along its normal", "values": {"valence_offset_eV": 3.23, "conduction_offset_eV": 0.01, "work_of_separation_J_per_m2": 2.22, "shortest_distance_across_A": 1.85, "interface_dipole_eV": -0.49, "alignment": "between types I and II, as the two conduction edges are nearly level"}, "standard_errors": {}, "definitions": {"valence_offset_eV": "The film's valence edge less the substrate's.", "conduction_offset_eV": "The film's conduction edge less the substrate's.", "work_of_separation_J_per_m2": "The energy to part the interface into two relaxed slabs, with the film still strained.", "shortest_distance_across_A": "The shortest distance between an atom of the substrate and one of the film.", "interface_dipole_eV": "How far joining raises the film's levels against the substrate's, from where a common vacuum level puts them."}, "search": ["the learned potential PET-MAD, with D3's dispersion, relaxed 32 placings, and has a work of separation of 2.30 J/m² for this one", "ZnGa₂O₄ ends, before relaxing and in one cell of its face, in GaO₂, Zn₂Ga₂O₄ at 1.6 Å, Ga₂O₄ at 3.1 Å (the cut goes through a plane of Ga₂O₄, and leaves it partly filled, with GaO₂)", "TiPtSn ends, before relaxing and in one cell of its face, in TiPtSn, TiPtSn at 2.2 Å"], "other_endings": [], "bonding": "shortest distance across 1.85 Å (Ti–O, the film's atom first); contacts within 1.17 times their covalent radii and 0.7 Å of both atoms' shortest: Ti–O 4.1 per nm² at 1.85–1.86 Å, Sn–O 2.0 per nm² at 2.39 Å, Pt–Ga 2.0 per nm² at 2.47 Å, Sn–Ga 2.0 per nm² at 2.90 Å", "structure": {"cell_A": [[5.885, 0.0, 0.0], [0.0, 8.322, 0.0], [0.0, 0.0, 60.48]], "symbols": "O Ga O Zn Zn Ga Ga O O O O O O Ga Ga O O Zn Zn Ga Ga O O O O O O Ga Ga O O Zn Zn Ga Ga O O O O O O Ga Ga O O Zn Zn Ga Ga O O O O O O Ga Ga O O Zn Zn Ga Ga O O O O O O Ga Ga O O Zn Zn Ga Ga O O O O O O Ga Ga O O Zn Zn Ga Ga O O O O O Ga O Ti Pt Sn Ti Pt Sn Ti Pt Sn Ti Pt Sn Ti Pt Sn Ti Pt Sn Ti Pt Sn Ti Pt Sn Ti Pt Sn Ti Pt Sn Ti Pt Sn Ti Pt Sn Ti Pt Sn Ti Pt Sn Ti Pt Sn Ti Pt Sn Ti Pt Sn Ti Pt Sn Ti Pt Sn Ti Pt Sn Ti Pt Sn Ti Pt Sn", "substrate_atoms": 98, "positions_from_the_learned_potential_A": [[2.95, 4.87, 7.39], [2.95, 3.18, 7.81], [2.94, 1.29, 7.77], [2.94, 6.18, 8.78], [5.88, 3.94, 9.4], [1.6, 0.92, 9.17], [4.28, 0.91, 9.17], [4.34, 2.92, 9.14], [4.46, 7.41, 9.09], [1.55, 2.93, 9.14], [1.43, 7.41, 9.09], [2.94, 1.16, 10.54], [0.0, 0.96, 10.28], [0.0, 7.22, 10.35], [2.94, 3.12, 10.63], [2.94, 5.07, 10.66], [0.0, 5.3, 10.67], [5.88, 2.03, 11.99], [2.94, 8.23, 12.07], [4.4, 5.24, 12.01], [1.49, 5.24, 12.01], [1.31, 7.18, 11.99], [1.58, 3.22, 12.03], [4.57, 7.18, 11.99], [4.31, 3.22, 12.03], [0.0, 5.3, 13.34], [2.94, 5.11, 13.34], [2.94, 3.12, 13.47], [0.0, 7.28, 13.47], [0.0, 0.95, 13.6], [2.94, 1.14, 13.6], [2.94, 6.24, 14.94], [0.0, 4.16, 14.94], [1.47, 1.04, 14.94], [4.41, 1.04, 14.94], [4.28, 3.03, 14.94], [4.55, 7.38, 14.94], [1.61, 3.03, 14.94], [1.34, 7.38, 14.94], [2.94, 1.14, 16.28], [0.0, 0.95, 16.28], [0.0, 7.28, 16.41], [2.94, 3.12, 16.41], [2.94, 5.11, 16.55], [0.0, 5.3, 16.55], [0.0, 2.08, 17.88], [2.94, 0.0, 17.88], [4.41, 5.2, 17.88], [1.47, 5.2, 17.88], [1.34, 7.19, 17.88], [1.61, 3.22, 17.88], [4.55, 7.19, 17.88], [4.28, 3.22, 17.88], [0.0, 5.3, 19.22], [2.94, 5.11, 19.22], [2.94, 3.12, 19.36], [0.0, 7.28, 19.36], [0.0, 0.95, 19.49], [2.94, 1.14, 19.49], [2.94, 6.24, 20.83], [0.0, 4.16, 20.83], [1.47, 1.04, 20.83], [4.41, 1.04, 20.83], [4.28, 3.03, 20.83], [4.55, 7.38, 20.83], [1.61, 3.03, 20.83], [1.34, 7.38, 20.83], [2.94, 1.14, 22.16], [0.0, 0.95, 22.16], [0.0, 7.28, 22.3], [2.94, 3.12, 22.3], [2.94, 5.11, 22.43], [0.0, 5.3, 22.43], [5.88, 2.07, 23.72], [2.94, 8.26, 23.69], [4.41, 5.22, 23.74], [1.47, 5.22, 23.74], [1.31, 7.18, 23.79], [1.59, 3.23, 23.76], [4.57, 7.18, 23.79], [4.29, 3.23, 23.79], [5.88, 5.26, 25.13], [2.94, 5.09, 25.1], [2.93, 3.14, 25.18], [5.87, 7.22, 25.35], [5.87, 1.09, 25.48], [2.96, 1.18, 25.27], [2.96, 6.38, 26.59], [5.85, 3.92, 26.46], [1.54, 0.94, 26.55], [4.33, 0.96, 26.62], [4.24, 2.95, 26.82], [4.53, 7.46, 26.65], [1.62, 2.98, 26.68], [1.37, 7.43, 26.62], [2.88, 0.96, 27.98], [2.86, 3.32, 28.12], [3.19, 5.25, 28.17], [2.76, 5.31, 52.63], [1.32, 3.23, 52.63], [5.54, 1.14, 53.09], [5.86, 3.23, 50.54], [4.4, 1.15, 50.51], [2.86, 3.23, 50.45], [2.92, 1.14, 48.21], [1.44, 3.22, 48.22], [5.77, 5.3, 48.24], [5.86, 3.22, 45.96], [4.39, 5.3, 45.96], [2.83, 3.22, 45.96], [2.92, 1.14, 43.68], [1.45, 3.22, 43.68], [5.78, 1.14, 43.68], [5.86, 3.22, 41.4], [4.39, 1.14, 41.4], [2.83, 3.22, 41.4], [2.92, 1.14, 39.13], [1.45, 3.22, 39.13], [5.78, 1.14, 39.13], [5.86, 3.22, 36.85], [4.39, 1.14, 36.85], [2.83, 3.22, 36.85], [2.92, 1.14, 34.58], [1.44, 3.22, 34.6], [5.78, 1.14, 34.58], [5.86, 3.22, 32.32], [4.4, 1.14, 32.32], [2.87, 3.22, 32.36], [2.82, 1.09, 29.86], [1.46, 3.21, 30.17], [5.62, 1.23, 29.87], [2.76, 1.15, 52.63], [1.32, 7.39, 52.63], [5.54, 5.31, 53.09], [5.86, 7.39, 50.54], [4.4, 5.31, 50.51], [2.86, 7.39, 50.45], [2.92, 5.31, 48.21], [1.44, 7.39, 48.22], [5.77, 1.14, 48.24], [5.86, 7.38, 45.96], [4.39, 1.14, 45.96], [2.83, 7.38, 45.96], [2.92, 5.3, 43.68], [1.45, 7.39, 43.68], [5.78, 5.3, 43.68], [5.86, 7.38, 41.4], [4.39, 5.3, 41.4], [2.83, 7.38, 41.4], [2.92, 5.3, 39.13], [1.45, 7.39, 39.13], [5.78, 5.3, 39.13], [5.86, 7.38, 36.85], [4.39, 5.3, 36.85], [2.83, 7.38, 36.85], [2.93, 5.31, 34.58], [1.45, 7.39, 34.58], [5.78, 5.3, 34.58], [5.85, 7.39, 32.31], [4.4, 5.31, 32.32], [2.85, 7.4, 32.31], [2.83, 5.37, 29.96], [1.27, 7.4, 30.18], [5.7, 5.24, 29.96]], "relaxed_positions_A": [[2.95, 4.87, 7.39], [2.95, 3.18, 7.81], [2.94, 1.29, 7.77], [2.94, 6.18, 8.78], [5.88, 3.94, 9.4], [1.6, 0.92, 9.17], [4.28, 0.91, 9.17], [4.34, 2.92, 9.14], [4.46, 7.41, 9.09], [1.55, 2.93, 9.14], [1.43, 7.41, 9.09], [2.94, 1.16, 10.54], [0.0, 0.96, 10.28], [0.0, 7.22, 10.35], [2.94, 3.12, 10.63], [2.94, 5.07, 10.66], [0.0, 5.3, 10.67], [5.88, 2.03, 11.99], [2.94, 8.23, 12.07], [4.4, 5.24, 12.01], [1.49, 5.24, 12.01], [1.31, 7.18, 11.99], [1.58, 3.22, 12.03], [4.57, 7.18, 11.99], [4.31, 3.22, 12.03], [0.0, 5.3, 13.34], [2.94, 5.11, 13.34], [2.94, 3.12, 13.47], [0.0, 7.28, 13.47], [0.0, 0.95, 13.6], [2.94, 1.14, 13.6], [2.94, 6.24, 14.94], [0.0, 4.16, 14.94], [1.47, 1.04, 14.94], [4.41, 1.04, 14.94], [4.28, 3.03, 14.94], [4.55, 7.38, 14.94], [1.61, 3.03, 14.94], [1.34, 7.38, 14.94], [2.94, 1.14, 16.28], [0.0, 0.95, 16.28], [0.0, 7.28, 16.41], [2.94, 3.12, 16.41], [2.94, 5.11, 16.55], [0.0, 5.3, 16.55], [0.0, 2.08, 17.88], [2.94, 0.0, 17.88], [4.41, 5.2, 17.88], [1.47, 5.2, 17.88], [1.34, 7.19, 17.88], [1.61, 3.22, 17.88], [4.55, 7.19, 17.88], [4.28, 3.22, 17.88], [0.0, 5.3, 19.22], [2.94, 5.11, 19.22], [2.94, 3.12, 19.36], [0.0, 7.28, 19.36], [0.0, 0.95, 19.49], [2.94, 1.14, 19.49], [2.94, 6.24, 20.83], [0.0, 4.16, 20.83], [1.47, 1.04, 20.83], [4.41, 1.04, 20.83], [4.28, 3.03, 20.83], [4.55, 7.38, 20.83], [1.61, 3.03, 20.83], [1.34, 7.38, 20.83], [2.94, 1.14, 22.16], [0.0, 0.95, 22.16], [0.0, 7.28, 22.3], [2.94, 3.12, 22.3], [2.94, 5.11, 22.43], [0.0, 5.3, 22.43], [5.88, 2.08, 23.76], [2.95, 8.28, 23.74], [4.41, 5.21, 23.75], [1.46, 5.21, 23.77], [1.31, 7.18, 23.77], [1.6, 3.22, 23.73], [4.56, 7.17, 23.77], [4.3, 3.23, 23.75], [5.86, 5.25, 25.14], [2.94, 5.09, 25.09], [2.95, 3.11, 25.16], [5.83, 7.23, 25.34], [5.84, 1.03, 25.44], [3.0, 1.17, 25.3], [2.94, 6.39, 26.58], [5.84, 4.06, 26.7], [1.52, 0.94, 26.48], [4.39, 0.99, 26.81], [4.19, 3.02, 26.76], [4.48, 7.47, 26.63], [1.58, 3.02, 26.55], [1.34, 7.41, 26.6], [2.71, 0.98, 27.95], [2.77, 3.38, 28.01], [3.44, 5.34, 28.25], [2.44, 5.48, 52.33], [1.0, 3.4, 52.33], [5.22, 1.31, 52.79], [5.54, 3.39, 50.23], [4.08, 1.31, 50.21], [2.54, 3.39, 50.15], [2.6, 1.31, 47.91], [1.12, 3.39, 47.92], [5.45, 5.47, 47.94], [5.55, 3.39, 45.66], [4.07, 5.47, 45.66], [2.51, 3.39, 45.66], [2.6, 1.31, 43.38], [1.13, 3.39, 43.38], [5.46, 1.31, 43.38], [5.55, 3.39, 41.1], [4.07, 1.31, 41.1], [2.51, 3.39, 41.1], [2.6, 1.31, 38.82], [1.13, 3.39, 38.82], [5.46, 1.31, 38.82], [5.55, 3.39, 36.55], [4.07, 1.31, 36.55], [2.51, 3.39, 36.55], [2.61, 1.31, 34.28], [1.12, 3.39, 34.3], [5.46, 1.31, 34.27], [5.53, 3.38, 31.99], [4.1, 1.3, 31.99], [2.53, 3.38, 32.08], [2.51, 1.27, 29.78], [1.13, 3.41, 29.86], [5.38, 1.35, 29.51], [2.44, 1.32, 52.33], [1.0, 7.56, 52.33], [5.22, 5.47, 52.79], [5.54, 7.55, 50.23], [4.08, 5.47, 50.21], [2.54, 7.55, 50.15], [2.6, 5.47, 47.91], [1.12, 7.55, 47.92], [5.45, 1.31, 47.94], [5.55, 7.55, 45.66], [4.07, 1.31, 45.66], [2.51, 7.55, 45.66], [2.6, 5.47, 43.38], [1.13, 7.55, 43.38], [5.46, 5.47, 43.38], [5.55, 7.55, 41.1], [4.07, 5.47, 41.1], [2.51, 7.55, 41.1], [2.6, 5.47, 38.82], [1.13, 7.55, 38.82], [5.46, 5.47, 38.82], [5.55, 7.55, 36.55], [4.07, 5.47, 36.55], [2.51, 7.55, 36.55], [2.6, 5.47, 34.28], [1.13, 7.55, 34.29], [5.44, 5.47, 34.25], [5.56, 7.56, 31.96], [4.08, 5.47, 31.94], [2.54, 7.56, 32.06], [2.51, 5.5, 29.84], [1.02, 7.55, 29.89], [5.42, 5.45, 29.58]], "largest_force_eV_per_A": 0.054}, "notes_on_the_results": {"warnings": ["ZnGa₂O₄'s bare levels, and so the dipole, are those of its partly filled plane, and may be far from a real surface's. So may the line-up, where the crystals hardly bond.", "In the slab of TiPtSn, the elements' potentials have shifted from the bulk's by amounts that differ by 0.34 eV, and their mean places its edges.", "Alone, the slab of TiPtSn has states deep in its gap, as a face that isn't fully reconstructed does. Its bare levels, the dipole and the work may therefore be far from a real surface's, and so may the line-up where the crystals hardly bond.", "The joined cell has next to no gap in r²SCAN, so the offsets depend on how the states there are filled."]}, "run_times": ["structure search with the learned potential PET-MAD and D3 (164 atoms): 741 s on 16 vCPUs (AMD EPYC).", "r²SCAN+rVV10 potentials and edges of a bulk crystal in our DFT code, 2 runs (3 to 14 atoms): 4 to 5 s each on 16 vCPUs (AMD EPYC).", "HSE06 band edges of a bulk crystal in our DFT code, 2 runs (3 to 14 atoms): 8 to 18 s each on 16 vCPUs (AMD EPYC, Intel Xeon).", "r²SCAN+rVV10 relaxation of a slab in our DFT code, 3 runs (66 to 164 atoms): 62 to 2,717 s each on 16 vCPUs (AMD EPYC).", "r²SCAN+rVV10 single point of a slab in our DFT code, 3 runs (66 to 164 atoms): 144 to 381 s each on 16 vCPUs (AMD EPYC, Intel Xeon)."]}